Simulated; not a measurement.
{"material": "C2/m CoGe(100) on I-42d CuBSe₂(110)", "family": "metals on semiconductors and insulators", "design": {"substrate": "CuBSe2", "film": "CoGe", "fit": 1}, "method": "One abrupt interface between two stoichiometric slabs in vacuum, at 0 K, with the film strained to the substrate. Indices are on the axes of each space group's standard setting. Each crystal was relaxed beforehand in r²SCAN+rVV10 in VASP. The learned potential PET-MAD ranked its faces and endings, and with D3 chose the arrangement, and but for magnetic metals and some other magnets set the film's thinning and inner displacements and each slab's far face, which DFT holds as they are. r²SCAN+rVV10 in our DFT code (PAW, 480 eV, dipole correction) relaxed up to 6 Å on each side of the interface, and the same atoms of each slab alone, for up to three pairs of endings. The values are those of the pair with the highest work of separation less the cost of its two cuts, which is the potential's less what the bare slabs gain in DFT. Band edges are those of the unstrained bulk crystals in HSE06, plus any spin–orbit shift from r²SCAN in VASP, lined up by the atoms' potentials in each slab's middle, and followed to the interface along any field there.", "check_against_measurements": {"summary": "The barriers were compared with published measurements on 249 pairs, whatever face was measured and with a pair's two barriers related by its measured gap, and were 0.45 eV off for electrons and 0.53 for holes (root mean square), with the largest misses on wide gaps. Their differences between two substrates under one metal beat predicting none, though for electrons only narrowly without the gaps of over 5 eV, but those between two metals on one substrate didn't: they were 0.44 eV off against 0.38, though 70% of those measured at 0.2 eV or more had the right sign. The works were compared with those of 62 pairs, mostly from liquid drops on ceramics or glass and then raised by 28% (the median by which the solid metals' calculated surface energies exceed their liquids' measured surface tensions), and were 0.76 J/m² too high on average, most of all on nitrides, SiC and diamond, and their differences were worse than predicting none (1.04 against 0.54 J/m²). The dipole is unchecked. Where two metals' barriers were calculated to differ by 0.65 eV or more, the measured difference was typically a third of that, so a ranking of metals is the calculation's, and may not hold in real contacts. The 25 electron barriers that were calculated at 0.6 eV or less, with 1.5 eV or more for holes, were 0.5 eV too low on average. About a fifth of the library was added after this comparison: most of its magnets, ordered alloys and semimetals, every crystal of over 24 atoms, and those with Pr, Nd or a noble gas. Eleven electron barriers with those metals, seven of them Cr's, were then 0.77 eV off, or 0.43 without Cr on BN, which was 2.2 eV too low. Three more were stopped unfinished.", "properties": {"electron barrier": {"bar": "missed, with an error in a change of substrate of 0.63 eV, against a bar of 0.40 and 1.31 for predicting no change", "least_change_taken_as_resolved": "0.65 eV"}, "hole barrier": {"bar": "missed, with an error in a change of substrate of 0.80 eV, against a bar of 0.40 and 1.71 for predicting no change", "least_change_taken_as_resolved": "0.8 eV"}}, "failed": {"a barrier's change between two metals on one substrate": "an error of 0.44 eV, against a bar of 0.40 and 0.38 for predicting no change", "work of separation": "an error in a change of 1.04 J/m², against a bar of 0.45 and 0.54 for predicting no change"}}, "known_limit": "Against measurements of liquid metals on crystals with a gap, this method's works of separation did worse than predicting no change. They are those of ideal, clean faces, and can be many times the measured ones, above all on diamond, SiC and nitrides. Our DFT code often warns that a k-mesh, which is shifted off Γ, lacks the crystal's symmetry. For 107 bulk crystals with that warning, the HSE06 gaps were within 0.1 eV of VASP's. Its effect on the slabs is untested.", "warnings": ["Nothing tests how far the two crystals would react in time, or whether this interface could be grown. Other faces, endings or oxygen contents can give very different values."], "substrate": {"formula": "CuBSe2", "space_group": "I-42d", "lattice_lengths_A": [5.273, 5.273, 9.643], "face": "(110)", "cells_in_the_ending": 1, "outer_planes_before_relaxing": "CuBSe, Se at 0.3 Å, CuBSe at 2.0 Å, Se at 2.2 Å", "on_the_relaxed_bare_face": "each element's outermost atom lies at a depth of 0.0 Å for Se, 0.9 Å for Cu and 1.1 Å for B", "hse06_gap_eV": 2.34, "r2scan_rvv10_gap_without_spin_orbit_coupling_eV": 1.66, "spin_orbit_coupling_included": true, "bare_ionisation_energy_eV": 5.45, "bare_electron_affinity_eV": 3.1}, "film": {"formula": "CoGe", "space_group": "C2/m", "lattice_lengths_A": [11.555, 3.704, 4.861], "face": "(100)", "cells_in_the_ending": 1, "outer_planes_before_relaxing": "Ge, Co₂ at 0.8 Å, Ge at 1.6 Å, CoGe at 3.0 Å", "on_the_relaxed_bare_face": "each element's outermost atom lies at a depth of 0.0 Å for Ge and 0.6 Å for Co", "note": "The lattice lengths are the unstrained crystal's, and the bare levels the strained film's.", "bare_work_function_eV": 4.67}, "fit": "2 cells of CoGe(100) on 1 of CuBSe₂(110), with [011] along [1-11], in 36.0 Å² and 88 atoms; the film is strained by +0.7% and −0.8% in the plane and +0.1% along its normal", "values": {"electron_barrier_eV": 1.23, "hole_barrier_eV": 1.11, "work_of_separation_J_per_m2": 1.42, "shortest_distance_across_A": 2.08, "interface_dipole_eV": 0.33}, "standard_errors": {"work_of_separation_J_per_m2": 0.05, "electron_barrier_eV": 0.09, "hole_barrier_eV": 0.09, "interface_dipole_eV": 0.05, "shortest_distance_across_A": 0.01}, "definitions": {"electron_barrier_eV": "The substrate's conduction edge less the Fermi level.", "hole_barrier_eV": "The Fermi level less the substrate's valence edge.", "work_of_separation_J_per_m2": "The energy to part the interface into two relaxed slabs, with the film still strained.", "shortest_distance_across_A": "The shortest distance between an atom of the substrate and one of the film.", "interface_dipole_eV": "How far joining raises the film's levels against the substrate's, from where a common vacuum level puts them.", "standard_errors": "Rough allowances for tied endings, a field in a slab, charge in r²SCAN's bands or a semimetal's gap on the k-mesh. They aren't statistical, and leave out the method's own error."}, "search": ["the learned potential PET-MAD, with D3's dispersion, relaxed 32 placings of 2 pairs of endings, and has a work of separation of 1.49 J/m² for this one", "CuBSe₂ ends, before relaxing and in one cell of its face, in CuBSe, Se at 0.3 Å, CuBSe at 2.0 Å, Se at 2.2 Å", "CoGe ends, before relaxing and in one cell of its face, in Ge, Co₂ at 0.8 Å, Ge at 1.6 Å, CoGe at 3.0 Å"], "other_endings": ["in the same DFT with CoGe ending in CoGe, CoGe at 1.4 Å, Ge at 2.8 Å, which ranks 0.12 J/m² behind: electron barrier 1.40 eV, hole barrier 0.94 eV, dipole +0.23 eV and work of separation 1.31 J/m², with a bare work function of 4.74 eV for CoGe and Ge–B nearest across (its joined cell's furthest atom, of Cu, moved 0.22 Å)", "another pair of endings ties with the first, in this ranking or in the potential's alone, so its values could have come first"], "bonding": "shortest distance across 2.08 Å (Ge–B, the film's atom first); contacts within 1.17 times their covalent radii and 0.7 Å of both atoms' shortest: Ge–B 2.8 per nm² at 2.08 Å, Co–Se 8.3 per nm² at 2.36–2.50 Å, Ge–Cu 2.8 per nm² at 2.37 Å, Co–Cu 5.6 per nm² at 2.81–2.94 Å", "structure": {"cell_A": [[6.095, 0.0, 0.0], [-1.533, 5.899, 0.0], [0.0, 0.0, 48.0]], "symbols": "Se Cu B Se Se Cu B Se Se Cu B Se Se Cu B Se Se Cu B Se Se Cu B Se Se Cu B Se Se Cu B Se Se Cu B Se Se Cu B Se Ge Co Co Ge Ge Co Co Ge Ge Co Co Ge Ge Co Co Ge Ge Co Co Ge Ge Co Co Ge Ge Co Co Ge Ge Co Co Ge Ge Co Co Ge Ge Co Co Ge Ge Co Co Ge Ge Co Co Ge", "substrate_atoms": 40, "positions_from_the_learned_potential_A": [[5.23, 0.95, 6.81], [1.89, 5.71, 7.74], [-0.53, 2.56, 7.81], [1.32, 3.39, 7.46], [4.34, 3.62, 9.0], [5.97, 0.22, 8.97], [2.36, 2.94, 9.18], [2.18, 0.87, 9.39], [1.47, 3.82, 10.88], [-0.73, 2.96, 11.07], [1.51, 5.89, 11.06], [5.03, 0.61, 11.2], [1.99, 0.6, 12.74], [2.28, 2.95, 12.91], [6.1, 0.0, 12.91], [4.48, 3.82, 13.09], [5.25, 0.87, 14.61], [3.05, 0.0, 14.78], [5.33, 2.95, 14.78], [1.22, 3.55, 14.95], [4.27, 3.55, 16.47], [6.1, 0.0, 16.64], [2.28, 2.95, 16.64], [2.2, 0.87, 16.82], [1.43, 3.82, 18.34], [5.33, 2.95, 18.51], [3.05, 0.0, 18.51], [5.04, 0.6, 18.68], [1.99, 0.61, 20.19], [2.34, 2.93, 20.3], [0.0, 0.01, 20.38], [4.51, 3.83, 20.58], [5.26, 0.89, 22.09], [3.06, 0.02, 22.2], [-0.68, 2.97, 22.25], [1.29, 3.58, 22.31], [4.36, 3.55, 24.0], [-1.46, 5.88, 24.11], [2.3, 2.97, 23.98], [2.23, 0.93, 24.28], [1.82, 3.44, 41.19], [3.71, 1.98, 40.9], [2.18, 5.52, 39.96], [4.08, 4.05, 39.82], [0.97, 4.1, 38.51], [3.09, 4.82, 37.71], [4.99, 3.35, 37.72], [2.91, 2.6, 36.93], [2.11, 5.57, 35.63], [4.03, 4.09, 35.49], [4.07, 1.71, 34.26], [2.17, 3.18, 34.12], [5.17, 3.21, 32.82], [1.19, 3.93, 32.02], [3.1, 2.45, 32.02], [3.31, 4.65, 31.22], [4.04, 1.75, 29.95], [2.12, 3.24, 29.77], [4.43, 3.77, 28.64], [2.45, 5.31, 28.51], [3.08, 2.47, 27.25], [5.23, 3.22, 26.19], [3.39, 4.7, 26.5], [1.36, 3.84, 25.64], [5.64, 0.49, 41.19], [-0.1, 4.93, 40.9], [-0.1, 2.57, 39.96], [1.8, 1.1, 39.82], [4.78, 1.15, 38.51], [0.81, 1.87, 37.71], [2.71, 0.4, 37.72], [-0.9, 5.55, 36.93], [-0.17, 2.62, 35.63], [1.75, 1.14, 35.49], [0.25, 4.66, 34.26], [5.98, 0.23, 34.12], [2.89, 0.26, 32.82], [5.01, 0.98, 32.02], [-0.72, 5.4, 32.02], [1.03, 1.7, 31.22], [0.2, 4.68, 29.96], [5.92, 0.25, 29.77], [2.11, 0.88, 28.68], [0.2, 2.35, 28.44], [-0.63, 5.34, 27.3], [2.94, 0.2, 26.38], [1.03, 1.58, 26.36], [4.98, 1.0, 25.88]], "relaxed_positions_A": [[5.23, 0.95, 6.81], [1.89, 5.71, 7.74], [-0.53, 2.56, 7.81], [1.32, 3.39, 7.46], [4.34, 3.62, 9.0], [5.97, 0.22, 8.97], [2.36, 2.94, 9.18], [2.18, 0.87, 9.39], [1.47, 3.82, 10.88], [-0.73, 2.96, 11.07], [1.51, 5.89, 11.06], [5.03, 0.61, 11.2], [1.99, 0.6, 12.74], [2.28, 2.95, 12.91], [6.1, 0.0, 12.91], [4.48, 3.82, 13.09], [5.25, 0.87, 14.61], [3.05, 0.0, 14.78], [5.33, 2.95, 14.78], [1.22, 3.55, 14.95], [4.27, 3.55, 16.47], [6.1, 0.0, 16.64], [2.28, 2.95, 16.64], [2.2, 0.87, 16.82], [1.43, 3.82, 18.34], [5.33, 2.95, 18.51], [3.05, 0.0, 18.51], [5.04, 0.6, 18.68], [1.99, 0.62, 20.18], [2.35, 2.94, 20.3], [0.01, 0.01, 20.38], [4.52, 3.84, 20.58], [5.27, 0.91, 22.09], [3.06, 0.03, 22.2], [-0.66, 2.99, 22.27], [1.32, 3.58, 22.3], [4.38, 3.59, 24.01], [-1.44, 5.94, 24.13], [2.32, 2.99, 23.99], [2.27, 0.93, 24.26], [1.76, 3.46, 41.27], [3.66, 2.0, 40.98], [2.12, 5.54, 40.04], [4.02, 4.07, 39.9], [0.91, 4.13, 38.59], [3.03, 4.85, 37.79], [4.93, 3.37, 37.8], [2.85, 2.62, 37.01], [2.05, 5.59, 35.7], [3.97, 4.11, 35.56], [4.01, 1.73, 34.33], [2.11, 3.2, 34.2], [5.11, 3.23, 32.9], [1.14, 3.95, 32.1], [3.04, 2.48, 32.1], [3.25, 4.68, 31.3], [3.99, 1.76, 30.02], [2.07, 3.24, 29.84], [4.4, 3.75, 28.67], [2.46, 5.29, 28.54], [3.06, 2.47, 27.26], [5.25, 3.2, 26.24], [3.42, 4.69, 26.49], [1.38, 3.81, 25.66], [5.58, 0.51, 41.27], [-0.16, 4.95, 40.98], [-0.16, 2.59, 40.04], [1.74, 1.12, 39.9], [4.72, 1.18, 38.59], [0.75, 1.9, 37.79], [2.65, 0.42, 37.8], [-0.96, 5.57, 37.01], [-0.23, 2.64, 35.7], [1.69, 1.16, 35.56], [0.19, 4.68, 34.33], [5.92, 0.25, 34.2], [2.83, 0.28, 32.9], [4.95, 1.0, 32.1], [-0.77, 5.43, 32.1], [0.97, 1.73, 31.3], [0.16, 4.69, 30.03], [5.9, 0.26, 29.84], [2.1, 0.89, 28.68], [0.19, 2.33, 28.47], [-0.62, 5.31, 27.36], [2.94, 0.17, 26.39], [1.02, 1.52, 26.34], [4.97, 0.99, 25.93]], "largest_force_eV_per_A": 0.012}, "run_times": ["structure search with the learned potential PET-MAD and D3 (88 atoms): 176 s on 16 vCPUs (AMD EPYC).", "r²SCAN+rVV10 potentials and edges of a bulk crystal in our DFT code (8 atoms): 9 s on 16 vCPUs (AMD EPYC).", "HSE06 band edges of a bulk crystal in our DFT code (8 atoms): 15 s on 16 vCPUs (AMD EPYC).", "r²SCAN+rVV10 relaxation of a slab in our DFT code, 5 runs (40 to 88 atoms): 97 to 616 s each on 16 vCPUs (AMD EPYC, Intel Xeon).", "r²SCAN+rVV10 single point of a slab in our DFT code, 5 runs (40 to 88 atoms): 47 to 355 s each on 16 vCPUs (AMD EPYC)."]}